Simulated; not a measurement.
{"material": "P4/nmm SnO(001) on P-4m2 InGaP₂(100) [zincblende (110)]", "family": "junctions of semiconductors and insulators", "design": {"substrate": "InGaP2", "film": "SnO", "fit": 1}, "method": "One abrupt interface between two stoichiometric slabs in vacuum, at 0 K, with the film strained to the substrate. Indices are on the axes of each space group's standard setting. Each crystal was relaxed beforehand in r²SCAN+rVV10 in VASP. The learned potential PET-MAD ranked its faces and endings, and with D3 chose the arrangement, and but for magnetic metals and some other magnets set the film's thinning and inner displacements and each slab's far face, which DFT holds as they are. r²SCAN+rVV10 in our DFT code (PAW, 480 eV, dipole correction) relaxed up to 6 Å on each side of the interface, and the same atoms of each slab alone, for up to three pairs of endings. The values are those of the pair with the highest work of separation less the cost of its two cuts, which is the potential's less what the bare slabs gain in DFT. Band edges are those of the unstrained bulk crystals in HSE06, plus any spin–orbit shift from r²SCAN in VASP, lined up by the atoms' potentials in each slab's middle, and followed to the interface along any field there.", "check_against_measurements": {"summary": "The valence offsets were compared with published measurements on 103 pairs, whatever face was measured, and the conduction offsets on 40, many of them derived from measured gaps. They were 0.91 and 0.93 eV off (root mean square). Half of the valence offsets were within 0.38 eV, but 19 missed by over 1 eV, and the worst by 3.9 eV. Sorted afterwards, those with a face that is said to be made neutral by a partly filled plane, or with a warning of a field, did no better than predicting no change, and those with a gap of over 6 eV were about 1.2 eV off. The work and the dipole are unchecked. About a fifth of the library was added after this comparison: most of its magnets, ordered alloys and semimetals, every crystal of over 24 atoms, and those with Pr, Nd or a noble gas.", "properties": {"valence offset": {"bar": "missed, with a mean error in a change of 0.92 eV, against a bar of 0.35 and 1.76 for predicting no change", "least_change_taken_as_resolved": "0.95 eV"}, "conduction offset": {"bar": "missed, with a mean error in a change of 0.70 eV, against a bar of 0.35 and 1.42 for predicting no change", "least_change_taken_as_resolved": "0.95 eV"}}}, "warnings": ["Under this face, InGaP₂'s ordered cell has planes with unlike shares of In and Ga, where a random alloy's are alike. So its bare levels and the values belong to this ordering and ending, and needn't be the alloy's.", "InGaP₂ is a small ordered cell, which stands for a crystal whose mixed atoms are usually disordered. Its gap and band edges may differ from a random one's by a few tenths of an eV.", "Nothing tests how far the two crystals would react in time, or whether this interface could be grown. Other faces, endings or oxygen contents can give very different values."], "caution": "Some of these results are doubtful; see the notes after them.", "substrate": {"formula": "InGaP2", "space_group": "P-4m2", "lattice_lengths_A": [3.985, 3.985, 5.709], "face": "(100)", "cells_in_the_ending": 1, "outer_planes_before_relaxing": "InP, GaP at 2.0 Å", "on_the_relaxed_bare_face": "each element's outermost atom lies at a depth of 0.0 Å for P, 0.6 Å for In and 2.1 Å for Ga", "hse06_gap_eV": 1.78, "r2scan_rvv10_gap_without_spin_orbit_coupling_eV": 1.39, "spin_orbit_coupling_included": true, "bare_ionisation_energy_eV": 5.42, "bare_electron_affinity_eV": 3.64}, "film": {"formula": "SnO", "space_group": "P4/nmm", "lattice_lengths_A": [3.797, 3.797, 4.771], "face": "(001)", "cells_in_the_ending": 1, "outer_planes_before_relaxing": "Sn, O₂ at 1.2 Å, Sn at 2.3 Å", "on_the_relaxed_bare_face": "each element's outermost atom lies at a depth of 0.0 Å for Sn and 1.1 Å for O", "note": "The lattice lengths are the unstrained crystal's, and the bare levels the strained film's.", "hse06_gap_eV": 0.24, "r2scan_rvv10_gap_without_spin_orbit_coupling_eV": -0.01, "spin_orbit_coupling_included": true, "bare_ionisation_energy_eV": 4.29, "bare_electron_affinity_eV": 4.05}, "fit": "3 cells of SnO(001) on 2 of InGaP₂(100), with [100] along [010], in 45.5 Å² and 108 atoms; the film is strained by +4.9% and +0.2% in the plane and −0.6% along its normal", "values": {"valence_offset_eV": 0.26, "conduction_offset_eV": -1.28, "work_of_separation_J_per_m2": 0.51, "shortest_distance_across_A": 2.94, "interface_dipole_eV": -0.87, "alignment": "straddling (type I), with the lower conduction edge in SnO and the higher valence edge in SnO"}, "standard_errors": {"valence_offset_eV": 0.11, "conduction_offset_eV": 0.11, "interface_dipole_eV": 0.06, "shortest_distance_across_A": 0.1}, "definitions": {"valence_offset_eV": "The film's valence edge less the substrate's.", "conduction_offset_eV": "The film's conduction edge less the substrate's.", "work_of_separation_J_per_m2": "The energy to part the interface into two relaxed slabs, with the film still strained.", "shortest_distance_across_A": "The shortest distance between an atom of the substrate and one of the film.", "interface_dipole_eV": "How far joining raises the film's levels against the substrate's, from where a common vacuum level puts them.", "standard_errors": "Rough allowances for tied endings, a field in a slab, charge in r²SCAN's bands or a semimetal's gap on the k-mesh. They aren't statistical, and leave out the method's own error."}, "search": ["the learned potential PET-MAD, with D3's dispersion, relaxed 32 placings of 2 pairs of endings, and has a work of separation of 0.49 J/m² for this one", "InGaP₂ ends, before relaxing and in one cell of its face, in InP, GaP at 2.0 Å", "SnO ends, before relaxing and in one cell of its face, in Sn, O₂ at 1.2 Å, Sn at 2.3 Å", "InGaP₂'s indices are on its ordered cell's axes, and its (100) is the (110) face of its parent zincblende"], "other_endings": ["in the same DFT with InGaP₂ ending in GaP, InP at 2.0 Å, which ranks 0.00 J/m² behind: valence offset +0.47 eV, conduction offset −1.06 eV, dipole −1.00 eV and work of separation 0.50 J/m², with a bare ionisation energy of 5.76 eV for InGaP₂ and Sn–Ga nearest across (its joined cell's furthest atom, of Ga, moved 0.50 Å)", "another pair of endings ties with the first, in this ranking or in the potential's alone, so its values could have come first"], "bonding": "shortest distance across 2.94 Å (Sn–In, the film's atom first); contacts within 1.17 times their covalent radii and 0.7 Å of both atoms' shortest: Sn–In 4.4 per nm² at 2.94–3.02 Å", "structure": {"cell_A": [[3.985, 0.0, 0.0], [0.0, 11.418, 0.0], [0.0, 0.0, 60.48]], "symbols": "Ga P In P Ga P In P Ga P In P Ga P In P Ga P In P Ga P In P Ga P In P Ga P In P Ga P In P Ga P In P Ga P In P Ga P In P Sn O O Sn Sn O O Sn Sn O O Sn Sn O O Sn Sn O O Sn Sn O O Sn Sn O O Sn Sn O O Sn Sn O O Sn Sn O O Sn Sn O O Sn Sn O O Sn Sn O O Sn Sn O O Sn Sn O O Sn", "substrate_atoms": 48, "positions_from_the_learned_potential_A": [[1.99, 2.5, 7.83], [3.98, 1.45, 7.13], [0.0, 0.02, 9.27], [1.99, 4.18, 9.44], [1.99, 2.84, 11.42], [0.0, 1.52, 11.35], [0.0, 0.0, 13.38], [1.99, 4.16, 13.38], [1.99, 2.85, 15.37], [0.0, 1.55, 15.37], [0.0, 0.0, 17.36], [1.99, 4.16, 17.36], [1.99, 2.85, 19.35], [0.0, 1.55, 19.35], [0.0, 0.0, 21.34], [1.99, 4.16, 21.34], [1.99, 2.85, 23.34], [0.0, 1.55, 23.34], [3.98, 0.07, 25.39], [1.99, 4.08, 25.37], [1.99, 2.88, 27.48], [3.98, 1.54, 27.49], [3.98, 11.02, 29.15], [1.99, 4.23, 29.44], [1.99, 8.21, 7.83], [3.98, 7.16, 7.13], [0.0, 5.73, 9.27], [1.99, 9.89, 9.44], [1.99, 8.55, 11.42], [0.0, 7.23, 11.35], [0.0, 5.71, 13.38], [1.99, 9.87, 13.38], [1.99, 8.56, 15.37], [0.0, 7.26, 15.37], [0.0, 5.71, 17.36], [1.99, 9.87, 17.36], [1.99, 8.56, 19.35], [0.0, 7.26, 19.35], [0.0, 5.71, 21.34], [1.99, 9.87, 21.34], [1.99, 8.56, 23.34], [0.0, 7.26, 23.34], [0.0, 5.63, 25.28], [1.99, 9.93, 25.27], [1.99, 8.58, 27.21], [3.98, 7.29, 27.15], [3.98, 5.69, 29.03], [1.99, 9.52, 29.32], [1.99, 8.93, 53.35], [1.99, 10.83, 52.18], [3.98, 8.93, 52.26], [0.0, 10.83, 51.1], [2.0, 8.92, 48.45], [2.0, 10.83, 47.3], [0.0, 8.92, 47.37], [0.0, 10.83, 46.21], [2.0, 8.92, 43.71], [2.0, 10.83, 42.56], [0.0, 8.92, 42.63], [0.0, 10.83, 41.47], [2.0, 8.92, 38.97], [2.0, 10.83, 37.82], [0.0, 8.92, 37.89], [0.0, 10.83, 36.73], [1.99, 8.88, 33.98], [1.99, 10.86, 33.0], [3.98, 8.94, 32.86], [0.0, 10.99, 32.05], [1.99, 5.12, 53.35], [1.99, 7.02, 52.18], [3.98, 5.12, 52.26], [0.0, 7.02, 51.1], [2.0, 5.12, 48.45], [2.0, 7.02, 47.3], [0.0, 5.12, 47.37], [0.0, 7.02, 46.21], [2.0, 5.12, 43.71], [2.0, 7.02, 42.56], [0.0, 5.12, 42.63], [0.0, 7.02, 41.47], [2.0, 5.12, 38.97], [2.0, 7.02, 37.82], [0.0, 5.12, 37.89], [0.0, 7.02, 36.73], [1.99, 5.15, 33.95], [1.99, 7.06, 32.69], [3.98, 5.15, 32.82], [0.0, 7.05, 31.7], [1.99, 1.31, 53.35], [1.99, 3.22, 52.18], [3.98, 1.31, 52.26], [0.0, 3.22, 51.1], [2.0, 1.31, 48.45], [2.0, 3.21, 47.3], [0.0, 1.31, 47.37], [0.0, 3.22, 46.21], [2.0, 1.31, 43.71], [2.0, 3.21, 42.56], [0.0, 1.31, 42.63], [0.0, 3.22, 41.47], [2.0, 1.31, 38.97], [2.0, 3.21, 37.82], [0.0, 1.31, 37.89], [0.0, 3.22, 36.73], [1.99, 1.39, 34.29], [1.99, 3.18, 33.02], [3.98, 1.27, 33.31], [3.98, 3.12, 31.82]], "relaxed_positions_A": [[1.99, 2.5, 7.83], [3.98, 1.45, 7.13], [0.0, 0.02, 9.27], [1.99, 4.18, 9.44], [1.99, 2.84, 11.42], [0.0, 1.52, 11.35], [0.0, 0.0, 13.38], [1.99, 4.16, 13.38], [1.99, 2.85, 15.37], [0.0, 1.55, 15.37], [0.0, 0.0, 17.36], [1.99, 4.16, 17.36], [1.99, 2.85, 19.35], [0.0, 1.55, 19.35], [0.0, 0.0, 21.34], [1.99, 4.16, 21.34], [1.99, 2.85, 23.34], [0.0, 1.55, 23.34], [3.98, 0.07, 25.38], [1.99, 4.08, 25.37], [1.99, 2.89, 27.48], [3.98, 1.55, 27.5], [3.98, 10.99, 29.09], [1.99, 4.22, 29.46], [1.99, 8.21, 7.83], [3.98, 7.16, 7.13], [0.0, 5.73, 9.27], [1.99, 9.89, 9.44], [1.99, 8.55, 11.42], [0.0, 7.23, 11.35], [0.0, 5.71, 13.38], [1.99, 9.87, 13.38], [1.99, 8.56, 15.37], [0.0, 7.26, 15.37], [0.0, 5.71, 17.36], [1.99, 9.87, 17.36], [1.99, 8.56, 19.35], [0.0, 7.26, 19.35], [0.0, 5.71, 21.34], [1.99, 9.87, 21.34], [1.99, 8.56, 23.34], [0.0, 7.26, 23.34], [-0.0, 5.63, 25.28], [1.99, 9.93, 25.29], [1.99, 8.57, 27.22], [3.98, 7.29, 27.16], [3.98, 5.68, 29.04], [1.99, 9.5, 29.35], [1.99, 8.95, 53.2], [1.99, 10.85, 52.03], [3.98, 8.95, 52.12], [-0.0, 10.85, 50.95], [1.99, 8.94, 48.31], [1.99, 10.85, 47.15], [-0.0, 8.94, 47.22], [-0.0, 10.85, 46.06], [1.99, 8.94, 43.57], [1.99, 10.85, 42.41], [-0.0, 8.94, 42.48], [-0.0, 10.85, 41.32], [1.99, 8.94, 38.82], [1.99, 10.85, 37.67], [-0.0, 8.94, 37.74], [-0.0, 10.85, 36.58], [1.99, 8.9, 33.99], [1.99, 10.86, 32.99], [3.98, 8.96, 32.87], [-0.0, 10.99, 32.03], [1.99, 5.14, 53.2], [1.99, 7.04, 52.03], [3.98, 5.14, 52.12], [-0.0, 7.04, 50.95], [1.99, 5.14, 48.31], [1.99, 7.04, 47.15], [-0.0, 5.14, 47.22], [-0.0, 7.04, 46.06], [1.99, 5.14, 43.57], [1.99, 7.04, 42.41], [-0.0, 5.14, 42.48], [-0.0, 7.04, 41.32], [1.99, 5.14, 38.82], [1.99, 7.04, 37.67], [-0.0, 5.14, 37.74], [-0.0, 7.04, 36.58], [1.99, 5.15, 33.98], [1.99, 7.08, 32.73], [3.98, 5.18, 32.86], [0.0, 7.07, 31.72], [1.99, 1.33, 53.2], [1.99, 3.24, 52.03], [3.98, 1.33, 52.12], [-0.0, 3.24, 50.95], [1.99, 1.33, 48.31], [1.99, 3.23, 47.15], [-0.0, 1.33, 47.22], [-0.0, 3.24, 46.06], [1.99, 1.33, 43.57], [1.99, 3.23, 42.41], [-0.0, 1.33, 42.48], [-0.0, 3.24, 41.32], [1.99, 1.33, 38.82], [1.99, 3.23, 37.67], [-0.0, 1.33, 37.74], [-0.0, 3.24, 36.58], [1.99, 1.38, 34.27], [1.99, 3.2, 33.05], [3.98, 1.25, 33.3], [3.98, 3.16, 31.83]], "largest_force_eV_per_A": 0.022}, "notes_on_the_results": {"warnings": ["r²SCAN all but closes SnO's gap, so its edges are less sure."]}, "run_times": ["structure search with the learned potential PET-MAD and D3 (108 atoms): 224 s on 16 vCPUs (AMD EPYC).", "r²SCAN+rVV10 potentials and edges of a bulk crystal in our DFT code, 2 runs (4 atoms): 5 to 7 s each on 16 vCPUs (AMD EPYC, Intel Xeon).", "HSE06 band edges of a bulk crystal in our DFT code, 2 runs (4 atoms): 8 s each on 16 vCPUs (AMD EPYC).", "r²SCAN+rVV10 relaxation of a slab in our DFT code, 5 runs (48 to 108 atoms): 35 to 223 s each on 16 vCPUs (AMD EPYC, Intel Xeon).", "r²SCAN+rVV10 single point of a slab in our DFT code, 5 runs (48 to 108 atoms): 21 to 106 s each on 16 vCPUs (AMD EPYC, Intel Xeon)."]}